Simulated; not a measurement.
{"property": "local vibrational modes of a defect", "host": "monoclinic HfO₂", "formula": "HfO2", "defect": "C on a site of O paired with La on a site of Hf", "symbol": "C_O–La_Hf", "charge": "+3", "space_group_of_the_host": "P2_1/c", "series": ["Local modes of C on a site of O paired with another defect, in monoclinic HfO₂", "Local modes of C_O–La_Hf in monoclinic HfO₂, by charge", "Local modes of C_O–La_Hf(+3) across hosts"], "method": "Every value is calculated by DFT, and not measured, in the plane-wave PAW program VASP 6.6.1, and is in the meta-GGA r²SCAN unless it's under another method's name. The cell has 96 sites, on the lattice of r²SCAN in our DFT code, with one mean-value k-point, a cutoff of 500 eV and the PAW files C_GW_new, Hf_sv_GW, La_GW and O_GW_new. Its charge has a uniform background, and its forces no correction for that. Each run began with a rough one in PBEsol, from neutral atoms, whose mismatch in charge can set off a BRMIX warning there. The form and spin that it starts from were the lowest at this charge in HSE06, in a search of many sites, shapes and spins in our DFT code, on an earlier build, in which this charge is stable for some Fermi levels. That leaves out states whose carrier spreads into the host's bands. Such a search misses a lower form in about 4% of cases. r²SCAN relaxed that start, and moved the light atom (C#1) by ±0.02 Å along three axes. The other force constants began as the perfect supercell's in r²SCAN, with guessed springs for new bonds. Those that a local mode needs were then calculated, by further moves along it, until at least 95% of it lay along calculated moves. That analysis is by our own code. To compare methods, the screened hybrid HSE06 and the GGAs PBEsol and RPBE were each set to relax the defect in that cell, and to move it there along the highest of those modes, up to three (only the highest of a degenerate set), allowing for a small change in their shape. All keep that one lattice. Each method's own would change its values. There is no dispersion term, spin–orbit coupling, temperature or zero-point expansion of the lattice.", "lab_check": "For modes of heavier atoms, r²SCAN passed a check against 45 measured lines in semiconductors, with none in an oxide. It found no mode for one. Its harmonic values of the rest were 2.0% off on average and 9% at worst, and its changes between defects in one host were 8% off, with the right sign in 269 of the 270 that were over 3%. HSE06 was about 2% off, and PBEsol and RPBE 3 to 4% too low. Over both H and heavier atoms, 45 isotope shifts were 4.6% off. Most of the measured lines were read in abstracts, reviews and tables, and no mode in a gap of the host's bands was among them.", "known_error": "In 95 defects in oxides, nitrides and other crystals with wide gaps, a cell of about twice this size changed local modes by 0.5% on average and 2.6% at most, but for one that relaxed otherwise. A 2×2×2 k-mesh changed those of about 120 defects by 0.2% on average and 3% at most. Harder PAW files at 950 eV changed 115 defects' modes by 0.5% on average and 7% at most. Moving every atom changed three defects' by at most 0.2%. A mode near a band's edge can count as local in one cell and not in another, and one can be missed if it's weakly localised, above all in a gap, or if it lies mostly on a displaced neighbour. Under 1,000 cm⁻¹ HSE06's values, which come from its forces, are now and then rough. ", "definitions": "A local mode here lies outside the perfect crystal's phonon bands (over 1% above their top, or in a gap and 2.5% clear of them), and has at least 30% of its kinetic energy on the light atoms and their neighbours. The defect's other atoms may have modes of their own, which are given apart, and only where they were calculated and lie over 2% above the bands. The point group is that of the atoms within about 3 Å of the defect, to 0.05 Å. Modes that it makes degenerate are given as one, at their mean, since the cell's shape and its k-points can split them, and can lower the point group too. Wavenumbers are harmonic unless they're called anharmonic, and are for each element's commonest isotope. Whether a mode shows in infrared absorption or Raman scattering isn't calculated. A light atom's force constants and own wavenumbers are with every other atom held, along its three principal axes, and aren't lines of a spectrum. Its quartiles are those of the wavenumbers among which its kinetic energy along that axis is shared once all atoms move. Inside the host's bands these are rough, since they rest mostly on the perfect crystal's force constants, and are no sharp lines. A small v is a vacancy.", "notes": ["HSE06 gave no result. Its run didn't finish."], "structure_in_r²SCAN": {"shape": "One C lies between the sites, with 2 O at 1.30 to 1.33 Å and 2 Hf at 2.39 to 2.63 Å. One La lies 0.32 Å from a 7-fold site of Hf, with 7 O at 2.21 to 2.84 Å. A 3-fold site of O is empty, 2.12 Å from the C and 1.79 Å from the La. Those two atoms are 3.35 Å apart.", "point_group": "C1", "atoms_Å": {"C#1": "0.000 0.000 0.000", "O#2": "0.178 0.814 -0.995", "O#3": "0.585 -1.162 -0.252", "Hf#4": "-1.431 0.095 1.906", "Hf#5": "2.289 -0.166 -1.290", "La#6": "1.319 2.670 1.531"}, "largest_force_left_eV/Å": 0.008}, "electrons_in_r²SCAN": {"net_spin_μB": 0, "least_gap_within_one_spin_at_the_k_point_eV": 3.39, "energies_of_other_net_spins_above_it_unrelaxed_eV": {"2 μB": 2.74}}, "top_of_the_host's_phonon_bands_in_r²SCAN": "820 cm⁻¹, from the force constants of a perfect cell of 144 sites. Those lack the long-range field of the longest longitudinal optical waves, which may lie higher, or in a gap. Without that field a gap among the optical bands can also close, and a mode in it then isn't listed.", "local_modes": [{"r²SCAN_wavenumber_cm⁻¹": 1322, "degeneracy": 1, "lies": "61% above the host's phonon bands", "motion": "It mainly stretches O#2–C#1.", "shares_of_its_kinetic_energy": {"C#1": 0.61, "O#2": 0.34, "O#3": 0.04}, "moves_for_a_longest_of_1": {"C#1": "-0.35 -0.24 0.91", "O#2": "0.10 0.37 -0.52", "O#3": "0.12 -0.17 -0.10"}, "changes_of_bonds_with_those_moves": {"C#1–O#2": 1.54, "C#1–O#3": 0.34, "C#1–Hf#4": -0.93, "C#1–Hf#5": 0.74}, "isotopes_in_r²SCAN": [{"change": "¹³C in place of ¹²C at C#1", "wavenumber_cm⁻¹": 1291, "shift_cm⁻¹": -31.1}, {"change": "¹⁸O in place of ¹⁶O at O#2", "wavenumber_cm⁻¹": 1297, "shift_cm⁻¹": -24.8}], "by_method_cm⁻¹": {"r²SCAN": 1322, "PBEsol": 1301, "RPBE": 1296}, "methods'_range_as_%_of_their_mean": 2.0}, {"r²SCAN_wavenumber_cm⁻¹": 1187, "degeneracy": 1, "lies": "45% above the host's phonon bands", "motion": "It mainly stretches O#3–C#1.", "shares_of_its_kinetic_energy": {"C#1": 0.67, "O#3": 0.28, "O#2": 0.03}, "moves_for_a_longest_of_1": {"C#1": "-0.43 0.90 0.05", "O#2": "0.03 -0.16 0.10", "O#3": "0.26 -0.48 -0.11"}, "changes_of_bonds_with_those_moves": {"C#1–O#2": -0.64, "C#1–O#3": 1.55, "C#1–Hf#4": -0.34, "C#1–Hf#5": 0.46}, "isotopes_in_r²SCAN": [{"change": "¹³C in place of ¹²C at C#1", "wavenumber_cm⁻¹": 1156, "shift_cm⁻¹": -31.0}, {"change": "¹⁸O in place of ¹⁶O at O#3", "wavenumber_cm⁻¹": 1168, "shift_cm⁻¹": -18.6}], "by_method_cm⁻¹": {"r²SCAN": 1187, "PBEsol": 1182, "RPBE": 1161}, "methods'_range_as_%_of_their_mean": 2.2}, {"r²SCAN_wavenumber_cm⁻¹": 854, "degeneracy": 1, "lies": "4% above the host's phonon bands, but so near them that the longest longitudinal optical waves, which the cell lacks, may reach it", "shares_of_its_kinetic_energy": {"O#2": 0.43, "O#3": 0.4, "C#1": 0.13}, "moves_for_a_longest_of_1": {"C#1": "0.34 -0.06 -0.53", "O#2": "-0.37 0.93 -0.08", "O#3": "0.06 -0.80 0.54"}, "changes_of_bonds_with_those_moves": {"C#1–O#2": 0.17, "C#1–O#3": 0.32, "C#1–Hf#4": 0.64, "C#1–Hf#5": -0.56}, "isotopes_in_r²SCAN": [{"change": "¹³C in place of ¹²C at C#1", "wavenumber_cm⁻¹": 850, "shift_cm⁻¹": -4.5}], "by_method_cm⁻¹": {"r²SCAN": 854, "PBEsol": 828, "RPBE": 835}, "methods'_range_as_%_of_their_mean": 3.1}], "light_atoms_in_r²SCAN": [{"atom": "C#1", "neighbours_Å": {"O#2": 1.298, "O#3": 1.325, "Hf#4": 2.385, "Hf#5": 2.633}, "principal_axes": [{"axis": "-0.40 -0.13 0.91", "force_constant_eV/Å²": 52.0, "own_wavenumber_cm⁻¹": 1085, "quartiles_cm⁻¹": [560, 1320, 1320]}, {"axis": "-0.42 0.91 -0.05", "force_constant_eV/Å²": 44.0, "own_wavenumber_cm⁻¹": 999, "quartiles_cm⁻¹": [440, 1190, 1190]}, {"axis": "0.81 0.40 0.42", "force_constant_eV/Å²": 11.8, "own_wavenumber_cm⁻¹": 518, "quartiles_cm⁻¹": [430, 550, 590]}]}], "bonds_by_method_Å": {"mean from C#1 to O#2 and O#3": {"r²SCAN": 1.312, "PBEsol": 1.316, "RPBE": 1.321}}, "host_crystal": {"primitive_cell_Å": ["5.1136 0.0000 -0.0068", "0.0000 5.1816 0.0000", "-0.8647 0.0000 5.2237"], "supercell_matrices": {"96 sites": [[0, 0, -2], [2, 0, 1], [-1, -2, 0]]}}, "run_times": ["r²SCAN relaxation, force constants and local modes, in VASP, in the small cell (96 atoms): 4,686 s on 16 vCPUs (Intel Xeon).", "another method's or cell's relaxation and displacements, in VASP, with no result as it passed its time limit: 43,204 s on 32 vCPUs (AMD EPYC).", "another method's or cell's relaxation and displacements, in VASP, with no result as it passed its time limit: 43,204 s on 60 vCPUs (AMD EPYC).", "PBEsol relaxation and displacements, in VASP, in the small cell (96 atoms): 1,548 s on 16 vCPUs (AMD EPYC).", "RPBE relaxation and displacements, in VASP, in the small cell (96 atoms): 2,300 s on 16 vCPUs (AMD EPYC).", "r²SCAN single point at another spin, in VASP, in the small cell (96 atoms): 186 s on 32 vCPUs (AMD EPYC)."]}